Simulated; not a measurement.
{"film": "amorphous InGaZnO₄ (cooled at 3 K/ps)", "defect": "one H in an oxygen vacancy", "series": "Single H atoms in oxygen vacancies in amorphous InGaZnO₄ (cooled at 3 K/ps), from site to site", "method": "Plane-wave PAW DFT in our DFT code, at the one k-point (¼, ¼, ¼) and at the film's own fixed lattice. r²SCAN found the structures, with the middle of a smooth cutoff at 330 eV in the searches and then at 540 eV. HSE06, DD-PBE0 and HISS are single points at those structures, at 510 eV. DD-PBE0 has 1/ε∞ = 0.275 of exact exchange, by the film's calculated ε∞, and HISS is a double range-separated hybrid. An even number of electrons was relaxed without spin, and then tested for a lower magnetic state in r²SCAN, but in the hybrids only at saddles with a narrow gap. \"HSE06, relaxed\" is no single point, but has each structure converged again in HSE06. At each charge DFT relaxed starting structures about the site, and for a full shell that stayed there a learned potential proposed more. The lowest form at the site was taken, which needn't be the lowest in the cell. Where hops were searched, it then settled, step by step, into any lower minimum that it reaches with its electrons kept, either over less than 0.2 eV or, if that minimum is no hop away, by a way no higher than its lowest hop. Values are for the settled form unless they say otherwise. Only forms with the H on metal were searched, and a hydroxyl beside trapped electrons may lie lower. Further electrons count as the defect's if a metal within 4.2 Å of the H has a good share of them, so their trap may be a new bond beside it. Some starts at −1 moved metals or an O by 1 to 3 Å to make room for one, and how fast such a form arises is unknown. The learned potential followed up only the first round of those starts, and only where that gave a new or lower form. A hop moves an O or H by over 1.5 Å to another site, or changes what an H is bonded to. It keeps any trapped electrons at every minimum and saddle on its way, and in r²SCAN has a barrier back of at least 0.15 eV. Its barrier is r²SCAN's highest saddle over the start, with no zero-point energy or correction for images. Where it has several, those within 0.1 eV of that one were tested too, and some lower ones, as where its prefactor is large. Its rate adds the waiting time over any of them that lengthens the wait by a quarter or more in some method. An untested one may still be the slowest. A rate is along that one way, and counts no time in any minimum but the start. A hop's end may fall further. A single hop may be undone, so these aren't the activation energies of diffusion. Climbing-image nudged elastic bands (NEBs) ran towards the likeliest neighbouring minima. A saddle was sought at each hump, and any that converged was relaxed down both sides, until saddles, or NEBs with no hump, joined the two ends, or a few rounds had run. The lowest hops found are given, with each sort of end in turn. Rates are from harmonic transition-state theory with quantum modes and no thermal expansion, times Skodje and Truhlar's tunnelling factor for a parabolic barrier. A prefactor is one saddle's rate divided by exp(−barrier/kT), so it includes the zero-point energy, which the barrier leaves out. Every method's rate has r²SCAN's prefactor, in which any other mode within 15 cm⁻¹ of zero counts as 15. The modes are the whole cell's, at the lower cutoff. Structures and charges are r²SCAN's. In, Ga and Zn count as bonded to O within 2.65, 2.35 and 2.5 Å, and to H within 2.45, 2.2 and 2.25. A bond to O is broken or made if it passes that by 0.15 Å on both sides. Coordinates are in Å from the O, the vacant site, the H or the middle of two H.", "film's_making": "The film is modelled by 8 cubic, periodic and stoichiometric cells of 168 atoms, with no surface and no hydrogen of their own. A learned potential cooled each from a melt, at 3 K/ps from 1,900 to 700 K, at no pressure. r²SCAN relaxed the cells to zero pressure, though a cube keeps a shear stress of about 1 GPa, and aged them: it put a vacancy (neutral, and +2) or a proton at each O, or a hydride beside each metal atom, relaxed, undid that and relaxed again, and kept any form that was over 0.04 eV lower with no O–O or metal–metal bond. A wider search can still find lower ones. A sputtered or ALD film isn't made so, and its structure may differ.", "known_errors": "At 34 sites r²SCAN's search was repeated with twice the effort and another seed. Of their 50 lowest barriers, 37 stayed within 0.05 eV. The rest moved by a median of 24%, and three several-fold, mostly as the defect began in another form. At the full cutoff and with opposite finite differences, 12 hops' r²SCAN prefactors moved by 0.08 of a decade (root mean square; 20%), but the harmonic approximation itself wasn't tested. Converged again in cells eight times as large, in r²SCAN at the lower cutoff, 61 barriers moved by 0.10 eV (root mean square; 12% of their mean), and most where the defect rearranges the film widely. Nine more had saddles whose filled level lay over r²SCAN's conduction edge or within 0.3 eV of it, and at least four of those ionised. Even with their electrons kept at the defect, the nine fell by 25% on average (17% in HSE06 at those structures), and two by over 75%. At the same structures, 31 r²SCAN barriers differed in VASP by 0.05 eV (root mean square; 6%). Against the RPA at the same structures, 36 barriers of defects with H were on average 12% lower in r²SCAN, and 7 to 8% in HSE06 and DD-PBE0, while HISS's scattered by 12%. For 24 of bare vacancies, the root mean square difference was 5% in HSE06 and DD-PBE0, 10% in r²SCAN and 14% in HISS.", "lab_check": "We found no measured barrier or rate that is known to be this defect's, so these values are unchecked. Models of films' anneals and transistors' drift that were built on like calculations have missed their tests against measurements.", "cell": {"atoms": "In24 Ga24 Zn24 O96", "side_Å": 12.8, "film's_density_g/cm³": 5.88}, "site": "cell 8, site 156 (In3Zn), an O that was chosen at random, apart from its cell's others", "charges": [{"charge": "+1", "start": {"vacant_O_site_in_the_perfect_film": {"its_metals_(and_how_many_O_each_has)": "Zn at 1.97 Å (4 O), In at 2.10 Å (6 O), In at 2.27 Å (5 O), In at 2.45 Å (6 O)", "Bader_charge_e": -1.29, "electron's_potential_energy_over_the_mean_at_O_eV": 0.24}, "hydrogen_is": "H on metal", "hydrogen": [{"nearest_O_Å": 2.749, "its_metals": "Zn at 1.75 Å (3 O), In at 1.92 Å (5 O)", "Bader_charge_e": -0.46}]}, "search": "36 relaxations at neighbouring places, 27 NEBs and 33 saddles", "ionising": "It can give electrons to the conduction band, as it becomes a hydroxyl. In r²SCAN the lowest such way found has its top 1.45 eV over the start. That is only an upper bound, and has no rate, since the band lies well over its true edge at this k-point.", "hops": [{"hop": "from H on metal to a hydroxyl", "saddles_on_the_way": 1, "H_moves_Å": [2.3], "film's_change": {"furthest_move": "Zn by 0.79 Å", "move_over_0.5_Å": "1 Zn", "bonds_broken": "1 Zn–O", "bonds_made": "1 Zn–O"}, "saddle": {"its_unstable_mode_moves_most": "H", "hydrogen": [{"nearest_O_Å": 1.453, "its_metals": "Zn at 1.75 Å (3 O)", "Bader_charge_e": -0.04}], "atoms_within_3.5_Å_of_the_moving_H_xyz": "H 0.00 0.00 0.00; O 0.80 0.10 1.21; Zn -1.13 1.13 -0.72; Ga -0.46 -0.94 2.16; In -0.62 -2.17 -1.00; O -0.23 -2.47 1.13; Ga 1.08 1.84 1.85; O -2.11 -0.15 1.93; O 1.62 -2.06 -1.36; O -0.21 2.94 -0.78; Ga 1.43 -0.64 -2.65; O -2.56 2.06 0.21; O 0.54 0.99 -3.19; In 3.22 -1.13 -0.26; O 2.89 0.25 -1.84", "imaginary_wavenumber_cm⁻¹": 1229}, "end": {"hydrogen_is": "a hydroxyl", "hydrogen": [{"nearest_O_Å": 0.977, "next_O_Å": 2.75, "between_those_O_Å": 2.8, "nearest_O's_metals": "Ga at 1.93 Å (4 O), Ga at 1.96 Å (4 O)", "Bader_charge_e": 0.54}], "trapped_electrons": {"of_the_highest_filled_level": "Zn with 3 O has 20% (and gains 0.54 e), In with 5 O has 17% (and gains 0.55 e)", "closest_of_those_metals": "Zn–In at 3.09 Å, against 3.61 in the perfect film"}}, "end_over_the_start_eV": {"r²SCAN": 0.63, "HSE06": 0.56, "DD-PBE0": 0.59, "HISS": 0.77, "HSE06, relaxed": 0.55}, "barrier_eV": {"r²SCAN": 1.45, "HSE06": 1.55, "DD-PBE0": 1.6, "HISS": 1.83, "HSE06, relaxed": 1.54}, "barrier's_range_across_methods": {"eV": 0.38, "percent_of_their_mean": 24}, "zero-point_change_eV": -0.09, "rates": {"100 °C": {"prefactor_THz": 1800.0, "log10_of_the_rate_per_second": {"r²SCAN": -4.3, "HSE06": -5.7, "DD-PBE0": -6.4, "HISS": -9.4, "HSE06, relaxed": -5.5}, "range_in_decades": 5.2, "H's_rate_over_D's": 3.3}, "250 °C": {"prefactor_THz": 650.0, "log10_of_the_rate_per_second": {"r²SCAN": 0.9, "HSE06": -0.1, "DD-PBE0": -0.6, "HISS": -2.8, "HSE06, relaxed": 0.0}, "range_in_decades": 3.7, "H's_rate_over_D's": 2.0}, "400 °C": {"prefactor_THz": 450.0, "log10_of_the_rate_per_second": {"r²SCAN": 3.8, "HSE06": 3.0, "DD-PBE0": 2.6, "HISS": 1.0, "HSE06, relaxed": 3.1}, "range_in_decades": 2.9, "H's_rate_over_D's": 1.7}}}, {"hop": "from H on metal to a hydroxyl", "saddles_on_the_way": 1, "H_moves_Å": [1.76], "film's_change": {"furthest_move": "O by 0.61 Å", "move_over_0.5_Å": "1 O", "bonds_broken": "1 In–O"}, "saddle": {"its_unstable_mode_moves_most": "H", "hydrogen": [{"nearest_O_Å": 1.399, "next_O_Å": 2.64, "between_those_O_Å": 2.83, "nearest_O's_metals": "Ga at 1.92 Å (4 O), In at 2.22 Å (6 O), In at 2.24 Å (5 O)", "its_metals": "In at 2.17 Å (5 O)", "Bader_charge_e": -0.01}], "atoms_within_3.5_Å_of_the_moving_H_xyz": "H 0.00 0.00 0.00; O -1.39 0.16 -0.12; In 1.48 -1.58 0.16; Zn 1.34 1.60 1.06; In -1.31 -0.68 1.96; O -0.69 -2.45 0.71; Ga -2.10 -0.40 -1.80; O -0.02 2.36 -1.60; In -1.62 2.36 -0.24; O -0.31 2.57 1.44; O 1.97 -1.00 -2.09; In 0.94 0.82 -2.83; O 0.10 0.42 3.14; O -0.84 -0.19 -3.09", "imaginary_wavenumber_cm⁻¹": 1372}, "end": {"hydrogen_is": "a hydroxyl", "hydrogen": [{"nearest_O_Å": 0.988, "next_O_Å": 2.67, "between_those_O_Å": 2.86, "nearest_O's_metals": "Ga at 1.94 Å (4 O), In at 2.26 Å (6 O), In at 2.43 Å (5 O)", "Bader_charge_e": 0.52}], "trapped_electrons": {"of_the_highest_filled_level": "In with 5 O has 19% (and gains 0.70 e), Zn with 3 O has 13% (and gains 0.29 e)", "closest_of_those_metals": "In–Zn at 3.17 Å, against 3.61 in the perfect film"}}, "end_over_the_start_eV": {"r²SCAN": 1.01, "HSE06": 0.86, "DD-PBE0": 0.89, "HISS": 1.05, "HSE06, relaxed": 0.85}, "barrier_eV": {"r²SCAN": 1.61, "HSE06": 1.59, "DD-PBE0": 1.63, "HISS": 1.83, "HSE06, relaxed": 1.58}, "barrier's_range_across_methods": {"eV": 0.25, "percent_of_their_mean": 15}, "zero-point_change_eV": -0.08, "rates": {"100 °C": {"prefactor_THz": 7500.0, "log10_of_the_rate_per_second": {"r²SCAN": -5.9, "HSE06": -5.6, "DD-PBE0": -6.2, "HISS": -8.9, "HSE06, relaxed": -5.5}, "range_in_decades": 3.4, "H's_rate_over_D's": 4.6}, "250 °C": {"prefactor_THz": 2100.0, "log10_of_the_rate_per_second": {"r²SCAN": -0.2, "HSE06": 0.0, "DD-PBE0": -0.4, "HISS": -2.4, "HSE06, relaxed": 0.1}, "range_in_decades": 2.4, "H's_rate_over_D's": 2.3}, "400 °C": {"prefactor_THz": 1400.0, "log10_of_the_rate_per_second": {"r²SCAN": 3.1, "HSE06": 3.2, "DD-PBE0": 2.9, "HISS": 1.4, "HSE06, relaxed": 3.3}, "range_in_decades": 1.9, "H's_rate_over_D's": 1.8}}, "notes": ["Its prefactor is unusually large, as the modes are much softer at the saddle. The harmonic rate may be too high."]}, {"hop": "from H on metal to a hydroxyl", "saddles_on_the_way": 1, "H_moves_Å": [3.14], "film's_change": {"furthest_move": "Ga by 0.26 Å"}, "saddle": {"its_unstable_mode_moves_most": "H", "hydrogen": [{"nearest_O_Å": 1.454, "its_metals": "Zn at 1.75 Å (3 O), In at 2.44 Å (6 O)", "Bader_charge_e": -0.03}], "atoms_within_3.5_Å_of_the_moving_H_xyz": "H 0.00 0.00 0.00; O -0.61 0.94 -0.93; Zn 0.81 0.45 1.49; In 0.38 -0.39 -2.38; O -0.82 1.52 1.94; In -2.28 1.25 0.40; O 2.21 0.38 -1.56; O -2.74 -0.89 0.49; O 1.55 2.29 0.97; In 0.97 -2.73 0.60; O 1.40 -2.16 -1.56; Ga 2.20 2.01 -0.70; O -1.47 -1.30 -2.54; Ga -2.79 -1.47 -1.29; Ga 3.10 -1.24 -1.02", "imaginary_wavenumber_cm⁻¹": 1331}, "end": {"hydrogen_is": "a hydroxyl", "hydrogen": [{"nearest_O_Å": 0.972, "next_O_Å": 2.16, "between_those_O_Å": 3.05, "nearest_O's_metals": "In at 2.22 Å (6 O), In at 2.23 Å (6 O), In at 2.36 Å (6 O)", "Bader_charge_e": 0.57}], "trapped_electrons": {"of_the_highest_filled_level": "In with 5 O has 24% (and gains 0.70 e), Zn with 3 O has 15% (and gains 0.29 e)", "closest_of_those_metals": "In–Zn at 3.13 Å, against 3.61 in the perfect film"}}, "end_over_the_start_eV": {"r²SCAN": 0.26, "HSE06": 0.18, "DD-PBE0": 0.22, "HISS": 0.4, "HSE06, relaxed": 0.18}, "barrier_eV": {"r²SCAN": 1.67, "HSE06": 1.82, "DD-PBE0": 1.89, "HISS": 2.17, "HSE06, relaxed": 1.82}, "barrier's_range_across_methods": {"eV": 0.5, "percent_of_their_mean": 27}, "zero-point_change_eV": -0.09, "rates": {"100 °C": {"prefactor_THz": 1800.0, "log10_of_the_rate_per_second": {"r²SCAN": -7.3, "HSE06": -9.4, "DD-PBE0": -10.3, "HISS": -14.0, "HSE06, relaxed": -9.3}, "range_in_decades": 6.7, "H's_rate_over_D's": 4.0}, "250 °C": {"prefactor_THz": 500.0, "log10_of_the_rate_per_second": {"r²SCAN": -1.4, "HSE06": -2.9, "DD-PBE0": -3.5, "HISS": -6.2, "HSE06, relaxed": -2.8}, "range_in_decades": 4.8, "H's_rate_over_D's": 2.1}, "400 °C": {"prefactor_THz": 320.0, "log10_of_the_rate_per_second": {"r²SCAN": 2.0, "HSE06": 0.9, "DD-PBE0": 0.3, "HISS": -1.7, "HSE06, relaxed": 0.9}, "range_in_decades": 3.7, "H's_rate_over_D's": 1.8}}}]}], "note_on_the_runs": "A run of rough relaxations has up to four, with the time of all and the steps of the longest.", "run_times": ["rough r²SCAN relaxations of a search, in our DFT code, 9 runs (168 atoms): 316 to 493 s each on 8 vCPUs (AMD EPYC).", "rough r²SCAN bands, with their saddles and descents, in our DFT code, 27 runs (168 atoms): 112 to 2,162 s each on 8 vCPUs (AMD EPYC, Intel Xeon).", "r²SCAN saddle search and single point, in our DFT code, 4 runs (168 atoms): 294 to 364 s each on 8 vCPUs (AMD EPYC).", "single points in HSE06, DD-PBE0, HISS, with the search for lower states, in our DFT code, 6 runs (168 atoms): 37 to 52 s each on one H200.", "HSE06 saddle search and single point, in our DFT code, 3 runs (168 atoms): 31 to 32 s each on one H200.", "r²SCAN relaxation and single point, in our DFT code, 3 runs (168 atoms): 281 to 348 s each on 8 vCPUs (AMD EPYC).", "HSE06 relaxation and single point, in our DFT code, 3 runs (168 atoms): 23 to 46 s each on one H200.", "the whole cell's rough r²SCAN force constants, by finite differences, in our DFT code, 3 runs (168 atoms): 184 to 212 s each on one H200.", "the whole cell's rough r²SCAN force constants, by finite differences, in our DFT code (168 atoms): 183 s on one H100."]}